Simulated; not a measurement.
{"material": "amorphous Si₇₇Ta₂₃ oxide", "family": "silicate, aluminate and oxynitride glasses", "design": {"Al": 0, "Mg": 0, "Sr": 0, "La": 0, "Y": 0, "Sc": 0, "Ta": 23, "Ti": 0, "nitrogen": 0}, "nominal_atomic_percent": {"Si": 24.72, "Ta": 7.38, "O": 67.9}, "method": "One small cell of this glass, which a learned potential quenched from the melt. r²SCAN in the DFT code relaxed the atoms without spin, in a cell whose volume the potential had set, and HSE06 was run on the result. A gap lies between a cell's highest filled and lowest empty levels at Γ, so tail and defect states count. The formation energy is from the elements' crystals and O₂ and N₂ molecules, with no correction. The quench is many orders of magnitude faster than any real melt's, and the glass has no hydrogen or pores, so a deposited film may be denser or lighter. This composition may crystallise or unmix when it is really melted.", "check_against_measurements": "None of these values has been checked against measurements.", "atoms_in_the_cell": {"O": 55, "Si": 20, "Ta": 6}, "shows_crystalline_order": false, "formation_energy_ev_per_atom": -2.914, "r2scan_gap_ev": 4.015, "hse06_gap_ev": 5.198, "relaxation": {"converged": true, "steps": 11, "energy_change_ev": -0.189, "largest_force_left_ev_per_angstrom": 0.048}, "structure_from_the_learned_potential": {"cubic_cell_side_angstrom": 10.803, "positions_angstrom": {"O": [[3.105, 9.077, 1.083], [2.754, 3.316, 7.32], [3.869, 0.248, 10.27], [9.745, 7.223, 4.311], [5.649, 0.021, 8.197], [5.597, 8.872, 1.87], [2.336, 10.603, 5.464], [4.116, 1.296, 6.662], [0.774, 4.392, 4.271], [7.986, 10.188, 3.932], [1.758, 9.511, 9.667], [10.248, 9.391, 8.22], [6.177, 8.563, 4.942], [9.409, 4.78, 5.516], [9.726, 0.772, 1.606], [9.885, 5.866, 9.07], [1.097, 7.369, 8.405], [10.364, 9.609, 5.533], [3.283, 8.126, 6.167], [5.089, 4.074, 8.361], [0.424, 5.704, 0.462], [6.546, 2.306, 7.142], [0.734, 5.182, 6.928], [6.093, 5.358, 1.226], [10.339, 0.994, 9.902], [6.208, 0.284, 5.566], [2.628, 2.567, 4.6], [3.281, 5.867, 7.655], [9.434, 0.768, 7.171], [0.229, 2.741, 6.335], [1.457, 8.213, 4.469], [2.894, 5.712, 4.956], [3.696, 9.128, 3.671], [10.412, 8.071, 10.461], [2.285, 4.26, 1.87], [8.059, 9.456, 6.547], [6.036, 1.899, 9.975], [0.548, 3.439, 9.298], [7.122, 4.915, 9.698], [6.335, 10.151, 10.544], [8.091, 8.986, 1.17], [8.665, 2.935, 8.611], [2.956, 4.385, 9.834], [4.549, 4.41, 3.194], [6.266, 6.379, 3.557], [4.037, 6.842, 2.222], [1.283, 1.044, 7.809], [1.509, 0.372, 0.81], [7.592, 6.539, 5.778], [10.477, 9.184, 2.909], [6.492, 7.459, 10.532], [9.837, 7.083, 6.831], [5.139, 6.347, 5.99], [0.442, 2.718, 0.975], [8.623, 6.213, 0.572]], "Si": [[7.11, 9.808, 5.29], [3.501, 4.371, 8.271], [6.566, 8.823, 0.587], [5.204, 5.716, 2.529], [6.254, 6.964, 5.049], [2.721, 9.113, 4.987], [7.078, 5.967, 0.097], [5.415, 0.391, 9.754], [4.063, 8.479, 2.246], [0.133, 1.208, 0.569], [9.561, 10.005, 6.9], [0.486, 8.666, 9.196], [0.032, 6.304, 7.827], [10.715, 8.531, 4.399], [9.143, 6.37, 5.562], [0.128, 4.228, 5.728], [3.559, 6.516, 6.208], [5.659, 0.996, 6.887], [9.992, 6.494, 10.572], [2.583, 10.217, 0.055]], "Ta": [[1.396, 4.147, 0.127], [10.413, 2.061, 8.287], [6.761, 3.243, 8.819], [2.655, 4.237, 3.74], [2.33, 1.641, 6.344], [8.975, 10.065, 2.367]]}}, "structure_relaxed_by_dft": {"cubic_cell_side_angstrom": 10.803, "positions_angstrom": {"O": [[3.05, 9.031, 1.125], [2.716, 3.33, 7.296], [3.878, 0.223, 10.357], [9.676, 7.263, 4.283], [5.526, 10.788, 8.214], [5.55, 8.946, 1.869], [2.29, 10.62, 5.463], [4.081, 1.335, 6.649], [0.799, 4.445, 4.265], [8.019, 10.409, 3.983], [1.793, 9.496, 9.651], [10.268, 9.367, 8.218], [6.341, 8.563, 4.787], [9.417, 4.785, 5.501], [9.698, 0.77, 1.573], [9.869, 5.889, 9.027], [1.116, 7.35, 8.403], [10.367, 9.633, 5.533], [3.235, 8.146, 6.181], [5.056, 3.975, 8.36], [0.402, 5.677, 0.435], [6.561, 2.205, 7.192], [0.722, 5.15, 6.933], [6.113, 5.326, 1.236], [10.33, 1.001, 9.885], [6.105, 0.202, 5.594], [2.645, 2.579, 4.556], [3.345, 5.872, 7.641], [9.448, 0.762, 7.19], [0.252, 2.723, 6.28], [1.433, 8.211, 4.451], [2.924, 5.703, 4.983], [3.692, 9.112, 3.709], [10.443, 8.055, 10.457], [2.292, 4.262, 1.863], [8.066, 9.471, 6.547], [6.068, 1.861, 9.965], [0.524, 3.427, 9.33], [7.09, 4.903, 9.699], [6.372, 10.133, 10.521], [8.047, 9.011, 1.278], [8.667, 2.966, 8.559], [2.915, 4.404, 9.794], [4.552, 4.427, 3.22], [6.356, 6.333, 3.548], [4.1, 6.847, 2.264], [1.293, 1.08, 7.819], [1.473, 0.306, 0.82], [7.607, 6.524, 5.834], [10.463, 9.223, 2.925], [6.48, 7.461, 10.59], [9.911, 7.104, 6.757], [5.162, 6.459, 5.951], [0.494, 2.681, 0.972], [8.618, 6.229, 0.545]], "Si": [[7.139, 9.846, 5.283], [3.491, 4.37, 8.246], [6.551, 8.834, 0.621], [5.252, 5.7, 2.553], [6.324, 6.969, 5.018], [2.685, 9.128, 5.001], [7.066, 5.954, 0.096], [5.397, 0.361, 9.773], [4.049, 8.474, 2.276], [0.136, 1.189, 0.556], [9.573, 10.004, 6.91], [0.518, 8.643, 9.19], [0.043, 6.309, 7.799], [10.692, 8.526, 4.413], [9.144, 6.371, 5.544], [0.134, 4.23, 5.702], [3.58, 6.548, 6.197], [5.591, 0.957, 6.909], [9.985, 6.484, 10.535], [2.578, 10.174, 0.083]], "Ta": [[1.416, 4.14, 0.138], [10.402, 2.087, 8.283], [6.754, 3.207, 8.812], [2.666, 4.234, 3.744], [2.282, 1.667, 6.345], [8.966, 10.116, 2.424]]}}, "run_times": ["a learned potential's quench at 7 K/ps in LAMMPS, 4 melts to a run, 4 runs (402 atoms): 2,620 to 3,825 s each on 4 vCPUs (AMD EPYC, Intel Xeon).", "a learned potential's quench of 6 small cells in LAMMPS (81 atoms): 211 s on 4 vCPUs (AMD EPYC).", "r²SCAN relaxation, 6 runs (81 atoms): 30 to 141 s each on 16 vCPUs (AMD EPYC).", "r²SCAN single point, 6 runs (81 atoms): 6 to 11 s each on 16 vCPUs (AMD EPYC, Intel Xeon).", "HSE06 single point, 6 runs (81 atoms): 13 to 33 s each on 16 vCPUs (AMD EPYC, Intel Xeon)."]}